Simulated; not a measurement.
{"material": "amorphous Ge₃₉Ga₁₃Se₄₈", "family": "chalcogenide glasses", "design": {"Ge": 39, "As": 0, "Sb": 0, "Si": 0, "Ga": 13, "chalcogens": {"Se": 100}}, "nominal_atomic_percent": {"Ge": 39, "Ga": 13, "Se": 48.0}, "method": "One small cell of this glass, which a learned potential quenched from the melt. r²SCAN-D3 in the DFT code relaxed the atoms without spin, in a cell whose volume the potential had set, and HSE06 was run on the result. A gap lies between a cell's highest filled and lowest empty levels at Γ. The gap without tail states leaves about four orbitals per hundred atoms out of each band. The formation energy is from the elements' crystals, with no correction. The quench is many orders of magnitude faster than any real melt's, and the glass has no hydrogen or pores, so a deposited film may be denser or lighter. This composition may crystallise or unmix when it is really melted. In tests r²SCAN-D3 lowered the potential's resting cells by 20 to 75 meV/atom, so the potential's structures are approximate.", "check_against_measurements": "None of these values has been checked against measurements.", "atoms_in_the_cell": {"Ga": 10, "Ge": 31, "Se": 38}, "shows_crystalline_order": false, "formation_energy_ev_per_atom": -0.218, "r2scan_gap_ev": 0.722, "r2scan_gap_without_tail_states_ev": 1.483, "hse06_gap_ev": 0.97, "hse06_gap_without_tail_states_ev": 1.85, "relaxation": {"converged": true, "steps": 11, "energy_change_ev": -2.159, "largest_force_left_ev_per_angstrom": 0.059}, "structure_from_the_learned_potential": {"cubic_cell_side_angstrom": 12.792, "positions_angstrom": {"Ga": [[0.351, 7.569, 3.743], [4.966, 0.361, 5.529], [7.927, 5.578, 11.358], [11.458, 1.483, 2.087], [1.95, 12.275, 7.312], [4.263, 12.737, 9.218], [5.472, 1.344, 2.606], [2.47, 2.195, 0.261], [9.887, 4.89, 4.13], [2.458, 11.001, 11.247]], "Ge": [[11.434, 1.595, 11.188], [3.894, 5.577, 2.832], [11.084, 10.169, 1.296], [6.102, 10.069, 1.465], [9.113, 10.542, 7.884], [2.691, 3.349, 9.677], [11.912, 7.912, 11.976], [12.432, 10.544, 9.349], [7.889, 8.533, 8.705], [11.836, 12.486, 6.183], [6.542, 12.162, 9.67], [8.846, 12.554, 12.614], [10.744, 1.822, 5.601], [11.646, 7.262, 8.102], [4.71, 4.88, 9.338], [12.161, 4.02, 11.01], [1.893, 1.271, 3.929], [10.525, 3.437, 7.397], [4.486, 8.199, 10.379], [9.01, 6.142, 0.734], [1.223, 8.075, 0.653], [4.451, 6.977, 7.993], [7.802, 3.16, 10.427], [6.48, 9.722, 10.395], [3.166, 6.776, 5.863], [9.606, 8.183, 2.126], [7.722, 12.567, 7.487], [8.415, 1.005, 5.369], [8.542, 11.727, 3.935], [6.465, 6.78, 4.249], [12.128, 4.836, 8.644]], "Se": [[6.368, 2.256, 4.754], [0.146, 11.134, 11.682], [8.885, 4.737, 6.312], [11.727, 3.213, 3.834], [3.863, 12.514, 3.43], [0.948, 0.789, 1.571], [6.393, 3.427, 8.506], [7.68, 9.478, 12.46], [4.255, 7.981, 4.037], [1.053, 7.841, 6.013], [11.339, 5.55, 0.006], [8.265, 4.594, 2.382], [3.124, 4.58, 4.929], [7.224, 12.477, 1.904], [3.321, 0.453, 11.422], [3.543, 1.341, 7.27], [6.108, 11.223, 6.258], [1.097, 11.819, 5.095], [7.606, 8.951, 3.304], [2.999, 10.586, 8.781], [1.432, 4.232, 7.766], [1.666, 4.24, 11.819], [3.379, 9.149, 12.556], [9.67, 2.042, 9.269], [1.433, 6.091, 2.14], [9.257, 6.853, 9.689], [6.957, 0.99, 11.47], [4.514, 3.03, 1.237], [10.082, 10.814, 10.007], [12.721, 0.264, 8.416], [5.458, 6.036, 11.399], [9.892, 2.094, 0.355], [6.584, 7.393, 6.985], [10.688, 10.34, 6.138], [0.558, 9.662, 2.403], [0.459, 7.582, 9.94], [10.733, 7.22, 4.098], [10.835, 12.066, 2.999]]}}, "structure_relaxed_by_dft": {"cubic_cell_side_angstrom": 12.792, "positions_angstrom": {"Ga": [[0.285, 7.599, 3.739], [4.943, 0.194, 5.537], [7.866, 5.665, 11.172], [11.429, 1.418, 2.096], [1.885, 12.558, 7.479], [4.332, 12.718, 9.317], [5.556, 1.209, 2.579], [2.618, 2.202, 0.236], [9.87, 4.811, 4.184], [2.29, 11.112, 11.48]], "Ge": [[11.531, 1.577, 11.148], [3.864, 6.005, 2.511], [10.978, 10.283, 1.294], [6.038, 9.983, 1.268], [9.272, 10.53, 7.826], [2.694, 3.239, 9.542], [11.669, 8.109, 11.92], [12.434, 10.623, 9.44], [7.898, 8.591, 8.464], [11.831, 12.572, 6.231], [6.597, 11.962, 9.604], [8.974, 12.222, 12.665], [10.492, 1.84, 5.774], [11.337, 7.199, 8.089], [4.707, 4.793, 9.19], [12.244, 4.021, 11.121], [2.031, 1.355, 3.948], [10.708, 3.373, 7.675], [4.102, 8.148, 10.063], [8.907, 6.116, 0.702], [1.062, 8.259, 0.524], [4.595, 6.938, 7.835], [7.696, 3.157, 10.737], [6.294, 9.52, 10.151], [3.243, 6.809, 5.754], [9.688, 8.1, 2.106], [7.694, 12.329, 7.399], [8.298, 0.827, 5.342], [8.58, 11.466, 4.084], [6.359, 6.825, 4.188], [12.229, 4.96, 8.795]], "Se": [[6.329, 2.133, 4.782], [12.784, 11.328, 11.813], [9.041, 4.651, 6.447], [11.658, 3.023, 3.974], [3.846, 12.451, 3.411], [1.019, 0.905, 1.618], [6.531, 3.349, 8.634], [7.548, 9.299, 12.245], [4.227, 8.199, 4.014], [1.065, 7.751, 5.969], [11.32, 5.657, 12.698], [8.316, 4.51, 2.391], [3.403, 4.737, 4.589], [7.344, 12.344, 2.032], [3.591, 0.342, 11.701], [3.714, 1.333, 7.317], [6.045, 11.013, 6.176], [1.152, 11.976, 5.194], [7.495, 8.721, 3.037], [2.813, 10.795, 8.931], [1.59, 4.707, 7.911], [1.852, 4.208, 11.801], [3.208, 9.319, 0.05], [9.607, 2.071, 9.467], [1.379, 6.252, 2.022], [9.336, 7.12, 9.645], [7.052, 0.379, 11.566], [4.644, 2.989, 1.3], [10.046, 10.918, 10.027], [12.692, 0.689, 8.333], [5.37, 6.165, 11.148], [9.947, 1.956, 0.317], [6.817, 7.145, 6.83], [11.136, 10.262, 6.384], [0.396, 9.661, 2.422], [0.196, 7.959, 9.865], [10.672, 7.163, 4.15], [10.902, 12.109, 3.174]]}}, "run_times": ["a learned potential's quench at 0.5 K/ps in LAMMPS, 4 melts to a run, 4 runs (400 atoms): 7,775 to 9,912 s each on 4 vCPUs (AMD EPYC).", "a learned potential's quench of 6 small cells in LAMMPS (79 atoms): 303 s on 4 vCPUs (AMD EPYC).", "r²SCAN-D3 relaxation, 6 runs (77 to 79 atoms): 71 to 332 s each on 16 vCPUs (AMD EPYC, Intel Xeon).", "r²SCAN-D3 single point, 6 runs (77 to 79 atoms): 13 to 18 s each on 16 vCPUs (AMD EPYC, Intel Xeon).", "HSE06 single point, 6 runs (77 to 79 atoms): 31 to 58 s each on 16 vCPUs (AMD EPYC, Intel Xeon)."]}